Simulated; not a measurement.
{"formula": "OsC3O3Cl2", "space_group": "C2/m", "property": "effective masses", "method": {"name": "r²SCAN+rVV10 without spin–orbit coupling or phonons, as the bare bands' conductivity masses, averaged over each edge's carriers at 300 K", "program": "The DFT code and BoltzTraP2 26.3.1"}, "notes": ["A carrier's mass is the harmonic mean over directions.", "The distance to the next band is the least at one k-point, among the states within 0.1 eV of the edge.", "Spin–orbit coupling on its heavy atoms can change the masses markedly.", "Values are capped at 50 mₑ. A heavier mass is only rough, and the interpolation's noise can make it far too light.", "Coordinates of k are in the reciprocal axes of the conventional cell.", "The remaining notes are on the crystal's structure and ground state.", "In a crystal of molecules, the gap in r²SCAN+rVV10 was typically 35 to 45% narrower than by G₀W₀ in our tests."], "values": {"electron_mass_mₑ": 3.4, "electron_masses_by_direction_mₑ": {"at 6° from a": 1.6, "along b": 6.9, "at 6° from the normal to the ab plane": 6.9}, "electron_density_of_states_mass_mₑ": 3.9, "effective_density_of_conduction_states_at_300_K_per_cm3": 1.9e+20, "conduction_bottom_at": "zone-boundary point k = (0, 0, 0.5)", "distance_to_the_next_conduction_band_eV": 0.59, "hole_mass_mₑ": 6.6, "hole_masses_by_direction_mₑ": {"along a": 2.8, "along b": 12, "normal to the ab plane": "over 50"}, "hole_density_of_states_mass_mₑ": 8.6, "effective_density_of_valence_states_at_300_K_per_cm3": 6.4e+20, "valence_top_at": "Γ", "distance_to_the_next_valence_band_eV": 0.05}, "structure": {"cell": {"a": 10.194, "b": 7.151, "c": 9.109, "beta": 105.38}, "sites": [["Os", "4i", 0.062, 0, 0.2088], ["C", "4i", 0.2472, 0, 0.2019], ["C", "8j", 0.0963, 0.1894, 0.3571], ["O", "4i", 0.3598, 0, 0.2061], ["O", "8j", 0.1144, 0.3059, 0.4455], ["Cl", "4g", 0, 0.2287, 0], ["Cl", "4i", 0.1749, 0, 0.7886]], "relaxed_in": "r²SCAN+rVV10", "starting_structure": "a guess, made by putting other elements into another crystal's structure, and relaxing or resizing it with learned potentials"}, "ground_state": {"method": "r²SCAN+rVV10", "program": "dft", "energy_above_hull_meV_per_atom": 29, "magnetic_order": "none"}, "notes_on_the_results": {"notes": ["The valence band comes within 0.02 eV of its top at the zone-boundary point k = (0, 0, 0.5) too.", "Holes, whose edge lies at Γ: 2.79 mₑ along a, 12.5 along b and 69 normal to the ab plane, with a harmonic mean of 6.63. Their band comes within 0.02 eV of that edge at the zone-boundary point k = (0, 0, 0.5), where the gap counts as direct. Their density-of-states mass, with all bands and valleys, is 8.65 mₑ. At the edge's own wavevector, the next band lies 0.20 eV lower. Among the states within 0.1 eV of the edge, that vertical distance falls to about 0.05 eV."], "on_the_method": {"known_error": "We have no test on crystals of molecules or on bands as narrow as its electrons' and holes', whose masses depend strongly on the functional, and whose real carriers often hop as small polarons."}}, "run_times": {"this_property": ["r²SCAN+rVV10 single point with band energies, 5 runs (18 atoms, 30 k-points): from 14 s (bands at 87 k-points) to 32 s (bands at 320 k-points) on 16 vCPUs (Intel Xeon), summing to 1.9 min.", "BoltzTraP2, band interpolation and Boltzmann transport (18 atoms, 5 bands, 395 irreducible k-points): 5 s on 4 vCPUs (Intel Xeon).", "Together these used 31 vCPU-minutes."]}}